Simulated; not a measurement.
{"formula": "FrRb3At4", "space_group": "Cmmm", "property": "orbital make-up of the electronic states", "method": {"name": "r²SCAN+rVV10, with Löwdin's projections of the states", "program": "our DFT code", "known_error": "In our tests on 61 crystals, our DFT code and VASP agreed within 0.05 eV on a centre and 1 point on a share nine times in ten, but another choice of orbitals often changes a share by 10 to 60% of itself, and typically moves a centre by 0.1 eV, or by 0.3 for an early metal's d and 0.7 for a metal's p."}, "notes": ["Our DFT code projects the states on free atoms' orbitals, made orthogonal by Löwdin's method, and our own script averages over energy, so counts and shares are approximate.", "A shell's centre is the mean energy of the middle 80% of its filled states, over all its element's atoms, and its marks are the means around their 10% and 90% points. Its count includes its share of the bonds, so a formally empty shell has one too.", "Energies are from the valence-band top, and states are counted down to −17 eV. A shell may have gaps between its marks, so its centre is a mean and needn't be a level. Weight in a distant band can pull a mark far out, and the centre too.", "The shares of the highest filled and the lowest empty state are means over any states that are degenerate with them. Those within 0.3 eV can differ, since a flatter band nearby can outweigh that state.", "These states are calculated without spin–orbit coupling, which would split At 6p and Rb 4p.", "The remaining notes are on the crystal's structure and ground state.", "Nearly all the compounds of At and Fr from which the hull is built are copies of like elements' compounds, so a missing competing phase is likelier than usual.", "Spin–orbit coupling, left out unless a result names it, is strong in At. In our r²SCAN tests it raised four astatides' formation energies by 0.2 eV per At atom, lowered KAtF₄'s by as much, and narrowed the astatides' gaps by up to 0.9 eV.", "The gap in r²SCAN+rVV10 is typically 20 to 30% too narrow, by our tests.", "With spin–orbit coupling a gap in r²SCAN+rVV10 is usually too narrow, so it needn't be nearer the real one than the gap without."], "caution": "Some of these results are doubtful; see the notes after them.", "structure": {"cell": {"a": 10.786, "b": 15.213, "c": 5.363}, "sites": [["Fr", "2a", 0, 0, 0], ["Rb", "2b", 0.5, 0, 0], ["Rb", "4f", 0.25, 0.25, 0.5], ["At", "4h", 0.2639, 0, 0.5], ["At", "4i", 0, 0.2567, 0]], "relaxed_in": "r²SCAN+rVV10", "starting_structure": "a guess, made by putting other elements into another crystal's structure, with its cell estimated from like compounds, by learned potentials and a fit to DFT's volumes"}, "values": {"filled_shells": {"Rb 4p": {"electrons_per_atom": 6.0, "centre_eV": -9.87, "lower_mark_eV": -10.0, "upper_mark_eV": -9.7}, "At 6p": {"electrons_per_atom": 5.7, "centre_eV": -0.47, "lower_mark_eV": -0.9, "upper_mark_eV": -0.2}}, "shares_within_0.3_eV_of_the_valence_band_top_percent": {"At 6p": 97, "the rest": 3}, "shares_within_0.3_eV_of_the_conduction_band_bottom_percent": {"At 6p": 3, "the rest": 97}, "shares_of_the_highest_filled_state_percent": {"At 6p": 98, "the rest": 2}, "shares_of_the_lowest_empty_state_percent": {"the rest": 100}}, "ground_state": {"method": "r²SCAN+rVV10", "program": "our DFT code", "energy_above_hull_meV_per_atom": 22, "magnetic_order": "none"}, "notes_on_the_results": {"notes": ["The highest energy at which Rb 4p holds most of the states is −9.66 eV, and the next band begins 3.45 eV above that.", "The rest of the states lies in shells that aren't named, such as most elements' outer s, or in no orbital, as between the atoms. At the conduction-band bottom it is so large that the named shells are a poor description. Most metals' empty p shells aren't projected on, so their neighbours' counts and shares take in part of that weight."]}, "run_times": {"this_property": ["Our DFT code, r²SCAN+rVV10 single point with density of states (8 atoms, 45 k-points, 539-point k-mesh for the density of states): 40 s on 16 vCPUs (Intel Xeon)."]}}